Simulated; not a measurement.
{"series": "Single impacts of Ar at 50 eV on bare Si(100), with buckled dimers (p(2×2)), after adding 13.5 F per nm², along the normal", "what_changes": "the aim", "about": "These values are gathered from the members' own records, and the series may have further members that aren't given here. A pair of members is compared in the methods that have both. The methods disagree on it if two put it in opposite orders, each by more than any stated margin, and it's otherwise too close to tell if one is within that margin. Signs are counted likewise. A percentage is null where the mean size is within the margin. Agreement between methods doesn't show that they're right.", "quantities": [{"quantity": "the share of its energy that the projectile takes away, in %", "methods_and_checks": ["Each value is from one trajectory of a neutral atom into a slab at rest, by Born–Oppenheimer dynamics in VASP in the functional that is named. It hasn't been checked against measurements. The periodic cells are small, which can change what leaves and the damage. Such cells were tested against much larger ones with Ar, on a learned potential. Where either cell lost an atom off its top, both lost as many in about 70%. The counts of broken bonds differed by 28% of their mean. Bonds are judged by distance."], "members": [{"member": "a point 0.1 Å from the highest Si atom", "note": "In r²SCAN: The Ar is reflected, and keeps 2.04 eV (4.1% of its energy). Nothing else leaves within 422 fs. Once relaxed, atoms of the slab that have moved by over 1 Å: 9 Si and 7 F (the deepest began 6.2 Å beneath the host's top), of which 3 took a like atom's place. The furthest move is 4.66 Å. Bonds between its remaining atoms that are broken: 13 Si–Si and 3 Si–F. New ones: 12 Si–Si and 3 Si–F (1.60 to 2.48 Å). Its own record lists a doubt.", "r²SCAN": 4.1}, {"member": "a point 0.1 Å from the highest atom, which is F", "note": "In r²SCAN: The Ar is reflected, and keeps 1.33 eV (2.7% of its energy). Nothing else leaves within 530 fs. The impact reaches the slab's back, so the slab wasn't relaxed. Its own record lists a doubt.", "r²SCAN": 2.7}, {"member": "a point 0.1 Å from the middle of the widest gap between the top atoms", "note": "In r²SCAN: The Ar hasn't left by the end, when it's 4.3 Å beneath the host's top, with 0.0 eV of kinetic energy. Knocked off the top: SiF₂. The impact reaches the slab's back, so the slab wasn't relaxed. Its own record lists a doubt.", "r²SCAN": 0.0}, {"member": "point 1 of an evenly scattered sequence", "note": "In r²SCAN: The Ar is reflected, and keeps 1.52 eV (3.0% of its energy). Knocked off the top: SiF₂. Once relaxed, atoms of the slab that have moved by over 1 Å: 3 Si and 11 F (the deepest began 2.4 Å beneath the host's top), of which 5 took a like atom's place (5 with no change of bonds, as when a group turns). The furthest move is 6.68 Å. Bonds between its remaining atoms that are broken: 4 Si–Si and 2 Si–F. New ones: 6 Si–Si and 2 Si–F (1.64 to 2.75 Å). Its own record lists a doubt.", "r²SCAN": 3.0}, {"member": "point 2 of an evenly scattered sequence", "note": "In r²SCAN: The Ar hasn't left by the end, when it's 0.5 Å beneath the host's top, with 0.3 eV of kinetic energy. Once relaxed it lies 2.2 Å above the host's top, 3.30 Å from the nearest F. Knocked off the top: SiF₂. Once relaxed, atoms of the slab that have moved by over 1 Å: 1 Si and 3 F (the deepest began 0.8 Å beneath the host's top), of which 1 took a like atom's place (1 with no change of bonds, as when a group turns). The furthest move is 6.95 Å. Bonds between its remaining atoms that are broken: 1 Si–Si and 1 Si–F. New ones: 2 Si–F (1.78 to 1.80 Å). Its own record lists a doubt."}]}, {"quantity": "the projectile's greatest depth beneath the host's highest atom, in Å", "methods_and_checks": ["Each value is from one trajectory of a neutral atom into a slab at rest, by Born–Oppenheimer dynamics in VASP in the functional that is named. It hasn't been checked against measurements."], "members": [{"member": "a point 0.1 Å from the highest Si atom", "note": "Its own record lists a doubt.", "r²SCAN": -1.04}, {"member": "a point 0.1 Å from the highest atom, which is F", "note": "Its own record lists a doubt.", "r²SCAN": 0.31}, {"member": "a point 0.1 Å from the middle of the widest gap between the top atoms", "note": "Its own record lists a doubt.", "r²SCAN": 4.65}, {"member": "point 1 of an evenly scattered sequence", "note": "Its own record lists a doubt.", "r²SCAN": 0.3}, {"member": "point 2 of an evenly scattered sequence", "note": "Its own record lists a doubt.", "r²SCAN": 3.04}]}, {"quantity": "the greatest kinetic energy of any of the slab's atoms, in eV", "methods_and_checks": ["Each value is from one trajectory of a neutral atom into a slab at rest, by Born–Oppenheimer dynamics in VASP in the functional that is named. It hasn't been checked against measurements."], "members": [{"member": "a point 0.1 Å from the highest Si atom", "note": "Its own record lists a doubt.", "r²SCAN": 24.0}, {"member": "a point 0.1 Å from the highest atom, which is F", "note": "Its own record lists a doubt.", "r²SCAN": 38.18}, {"member": "a point 0.1 Å from the middle of the widest gap between the top atoms", "note": "Its own record lists a doubt.", "r²SCAN": 28.55}, {"member": "point 1 of an evenly scattered sequence", "note": "Its own record lists a doubt.", "r²SCAN": 18.5}, {"member": "point 2 of an evenly scattered sequence", "note": "Its own record lists a doubt.", "r²SCAN": 10.22}]}, {"quantity": "the potential energy at the step with the greatest force on the projectile, in eV", "methods_and_checks": ["Single points in VASP on structures from one r²SCAN trajectory for each member, counted from the slab at rest and the projectile far away. All the methods share those structures, and what an impact leaves is partly chance, so their agreement doesn't make a jump between members a trend. No such energy has been checked against a measurement."], "members": [{"member": "a point 0.1 Å from the highest Si atom", "note": "Its own record lists a doubt.", "r²SCAN": 25.52, "r²SCAN+rVV10": 25.38, "PBEsol": 24.59, "RPBE": 26.06}, {"member": "a point 0.1 Å from the highest atom, which is F", "note": "Its own record lists a doubt.", "r²SCAN": 19.14, "r²SCAN+rVV10": 19.01, "PBEsol": 18.28, "RPBE": 19.4}, {"member": "a point 0.1 Å from the middle of the widest gap between the top atoms", "note": "Its own record lists a doubt.", "r²SCAN": 24.05, "r²SCAN+rVV10": 23.85, "PBEsol": 22.81, "RPBE": 24.43}, {"member": "point 1 of an evenly scattered sequence", "note": "Its own record lists a doubt.", "r²SCAN": 16.36, "r²SCAN+rVV10": 16.23, "PBEsol": 15.74, "RPBE": 16.78}, {"member": "point 2 of an evenly scattered sequence", "note": "Its own record lists a doubt.", "r²SCAN": 9.02, "r²SCAN+rVV10": 8.85, "PBEsol": 8.47, "RPBE": 9.72}], "agreement": {"margin": 0.2, "all methods": {"on_each_member's_sign": {"agree": 5, "disagree": 0}, "on_each_pair's_order": {"agree": 10, "disagree": 0}}, "r²SCAN+rVV10 against r²SCAN": {"on_each_member's_sign": {"agree": 5, "disagree": 0}, "on_each_pair's_order": {"agree": 10, "disagree": 0}, "mean_difference": -0.154, "mean_absolute_difference_as_percent_of_the_mean_size": 0.8, "mean_absolute_difference_in_changes_between_members_as_percent_of_their_mean_size": 0.4}, "PBEsol against r²SCAN": {"on_each_member's_sign": {"agree": 5, "disagree": 0}, "on_each_pair's_order": {"agree": 10, "disagree": 0}, "mean_difference": -0.84, "mean_absolute_difference_as_percent_of_the_mean_size": 4.5, "mean_absolute_difference_in_changes_between_members_as_percent_of_their_mean_size": 4.2}, "RPBE against r²SCAN": {"on_each_member's_sign": {"agree": 5, "disagree": 0}, "on_each_pair's_order": {"agree": 10, "disagree": 0}, "mean_difference": 0.46, "mean_absolute_difference_as_percent_of_the_mean_size": 2.4, "mean_absolute_difference_in_changes_between_members_as_percent_of_their_mean_size": 2.6}}}, {"quantity": "the lasting energy of the relaxed slab and of all that left it, in eV", "methods_and_checks": ["Single points in VASP on structures from one r²SCAN trajectory for each member, counted from the slab at rest and the projectile far away. All the methods share those structures, and what an impact leaves is partly chance, so their agreement doesn't make a jump between members a trend. No such energy has been checked against a measurement. The periodic cells are small, which can change what leaves and the damage. Such cells were tested against much larger ones with Ar, on a learned potential. Where either cell lost an atom off its top, both lost as many in about 70%. The counts of broken bonds differed by 28% of their mean. Bonds are judged by distance."], "members": [{"member": "a point 0.1 Å from the highest Si atom", "note": "One k-point couples the damage to its periodic images, so each method's value includes +0.34 eV, by which a shifted 2×2 mesh changes r²SCAN's on the same structures. Its own record lists a doubt.", "r²SCAN": 7.22, "r²SCAN+rVV10": 7.3, "PBEsol": 6.59, "RPBE": 6.68}, {"member": "a point 0.1 Å from the highest atom, which is F", "note": "The impact reaches the slab's back, so the slab wasn't relaxed. Its own record lists a doubt."}, {"member": "a point 0.1 Å from the middle of the widest gap between the top atoms", "note": "The impact reaches the slab's back, so the slab wasn't relaxed. Its own record lists a doubt."}, {"member": "point 1 of an evenly scattered sequence", "note": "One k-point couples the damage to its periodic images, so each method's value includes +0.30 eV, by which a shifted 2×2 mesh changes r²SCAN's on the same structures. Its own record lists a doubt.", "r²SCAN": 11.01, "r²SCAN+rVV10": 11.16, "PBEsol": 9.38, "RPBE": 9.62}, {"member": "point 2 of an evenly scattered sequence", "note": "One k-point couples the damage to its periodic images, so each method's value includes +0.37 eV, by which a shifted 2×2 mesh changes r²SCAN's on the same structures. Its own record lists a doubt.", "r²SCAN": 6.31, "r²SCAN+rVV10": 6.53, "PBEsol": 5.47, "RPBE": 4.78}], "agreement": {"margin": 0.3, "all methods": {"on_each_member's_sign": {"agree": 3, "disagree": 0}, "on_each_pair's_order": {"agree": 3, "disagree": 0}}, "r²SCAN+rVV10 against r²SCAN": {"on_each_member's_sign": {"agree": 3, "disagree": 0}, "on_each_pair's_order": {"agree": 3, "disagree": 0}, "mean_difference": 0.15, "mean_absolute_difference_as_percent_of_the_mean_size": 1.8, "mean_absolute_difference_in_changes_between_members_as_percent_of_their_mean_size": 3.0}, "PBEsol against r²SCAN": {"on_each_member's_sign": {"agree": 3, "disagree": 0}, "on_each_pair's_order": {"agree": 3, "disagree": 0}, "mean_difference": -1.03, "mean_absolute_difference_as_percent_of_the_mean_size": 12.6, "mean_absolute_difference_in_changes_between_members_as_percent_of_their_mean_size": 21.3}, "RPBE against r²SCAN": {"on_each_member's_sign": {"agree": 3, "disagree": 0}, "on_each_pair's_order": {"agree": 3, "disagree": 0}, "mean_difference": -1.15, "mean_absolute_difference_as_percent_of_the_mean_size": 14.1, "mean_absolute_difference_in_changes_between_members_as_percent_of_their_mean_size": 21.1}}}]}